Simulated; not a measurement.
{"formula": "Cs2Li2GeS4", "space_group": "P-1", "property": "orbital make-up of the electronic states", "method": {"name": "r²SCAN+rVV10, with Löwdin's projections of the states", "program": "our DFT code", "known_error": "In our tests on 61 crystals, our DFT code and VASP agreed within 0.05 eV on a centre and 1 point on a share nine times in ten, but another choice of orbitals often changes a share by 10 to 60% of itself, and typically moves a centre by 0.1 eV, or by 0.3 for an early metal's d and 0.7 for a metal's p."}, "notes": ["Our DFT code projects the states on free atoms' orbitals, made orthogonal by Löwdin's method, and our own script averages over energy, so counts and shares are approximate.", "A shell's centre is the mean energy of the middle 80% of its filled states, over all its element's atoms, and its marks are the means around their 10% and 90% points. Its count includes its share of the bonds, so a formally empty shell has one too.", "Energies are from the valence-band top, and states are counted down to −17 eV. A shell may have gaps between its marks, so its centre is a mean and needn't be a level. Weight in a distant band can pull a mark far out, and the centre too.", "The shares of the highest filled and the lowest empty state are means over any states that are degenerate with them. Those within 0.3 eV can differ, since a flatter band nearby can outweigh that state.", "The rest of the states lies in shells that aren't named, such as most elements' outer s, or in no orbital, as between the atoms. At the lowest empty state it is so large that the named shells are a poor description. Most metals' empty p shells aren't projected on, so their neighbours' counts and shares take in part of that weight.", "The empty d shell of Cs isn't projected on, so the other atoms' shares take in part of that weight.", "These states are calculated without spin–orbit coupling, which would split Cs 5p.", "The remaining notes are on the crystal's structure and ground state.", "The gap in r²SCAN+rVV10 is typically 20 to 30% too narrow, by our tests."], "values": {"filled_shells": {"Cs 5p": {"electrons_per_atom": 6.0, "centre_eV": -7.54, "lower_mark_eV": -7.9, "upper_mark_eV": -7.1}, "Ge 4s": {"electrons_per_atom": 1.2, "centre_eV": -9.4, "lower_mark_eV": -13.2, "upper_mark_eV": -6.3}, "Ge 4p": {"electrons_per_atom": 2.2, "centre_eV": null, "lower_mark_eV": null, "upper_mark_eV": -2.7}, "S 3p": {"electrons_per_atom": 5.0, "centre_eV": -1.37, "lower_mark_eV": -3.9, "upper_mark_eV": -0.3}}, "shares_within_0.3_eV_of_the_valence_band_top_percent": {"S 3p": 96, "the rest": 4}, "shares_within_0.3_eV_of_the_conduction_band_bottom_percent": {"S 3p": 40, "Ge 4s": 27, "Ge 4p": 2, "the rest": 32}, "shares_of_the_highest_filled_state_percent": {"S 3p": 96, "Ge 4p": 1, "the rest": 3}, "shares_of_the_lowest_empty_state_percent": {"S 3p": 34, "Ge 4s": 22, "Ge 4p": 2, "the rest": 42}}, "structure": {"cell": {"a": 6.849, "b": 6.847, "c": 10.565, "alpha": 87.04, "beta": 75.11, "gamma": 86.48}, "sites": [["Cs", "2i", 0.0169, 0.3507, 0.2272], ["Cs", "2i", 0.2699, 0.205, 0.5563], ["Li", "2i", 0.2199, 0.0629, 0.9148], ["Li", "2i", 0.4251, 0.6889, 0.955], ["Ge", "2i", 0.3608, 0.8209, 0.2301], ["S", "2i", 0.1304, 0.8477, 0.1106], ["S", "2i", 0.2332, 0.698, 0.4256], ["S", "2i", 0.3786, 0.3668, 0.8854], ["S", "2i", 0.4979, 0.105, 0.2375]], "relaxed_in": "r²SCAN+rVV10", "starting_structure": "a guess, made by putting other elements into another crystal's structure, and relaxing or resizing it with learned potentials"}, "ground_state": {"method": "r²SCAN+rVV10", "program": "our DFT code", "energy_above_hull_meV_per_atom": 0, "magnetic_order": "none"}, "notes_on_the_results": {"notes": ["Part of Ge 4p lies far down, among the s bands, which pull its lower mark down to −11.6 eV, and can pull its centre too, which comes out at −5.71 eV, so neither is given as a value.", "The highest energy at which Cs 5p holds most of the states is −6.99 eV, and the next band begins 0.40 eV above that."]}, "run_times": {"this_property": ["Our DFT code, r²SCAN+rVV10 single point with density of states (18 atoms, 48 k-points, 432-point k-mesh for the density of states): 51 s on 16 vCPUs (AMD EPYC)."]}}